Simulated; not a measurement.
{"material": "Fm-3m GdSb(100) on F-43m AlSb(100)", "family": "metals on semiconductors and insulators", "design": {"substrate": "AlSb", "film": "GdSb", "fit": 1}, "method": "One abrupt interface between two stoichiometric slabs in vacuum, at 0 K, with the film strained to the substrate. Indices are on the axes of each space group's standard setting. Each crystal was relaxed beforehand in r²SCAN+rVV10 in VASP. The learned potential PET-MAD ranked its faces and endings, and with D3 chose the arrangement, and but for magnetic metals and some other magnets set the film's thinning and inner displacements and each slab's far face, which DFT holds as they are. r²SCAN+rVV10 in our DFT code (PAW, 480 eV, dipole correction) relaxed up to 6 Å on each side of the interface, and the same atoms of each slab alone, for up to three pairs of endings. The values are those of the pair with the highest work of separation less the cost of its two cuts, which is the potential's less what the bare slabs gain in DFT. Band edges are those of the unstrained bulk crystals in HSE06, plus any spin–orbit shift from r²SCAN in VASP, lined up by the atoms' potentials in each slab's middle, and followed to the interface along any field there.", "check_against_measurements": {"summary": "The barriers were compared with published measurements on 249 pairs, whatever face was measured and with a pair's two barriers related by its measured gap, and were 0.45 eV off for electrons and 0.53 for holes (root mean square), with the largest misses on wide gaps. Their differences between two substrates under one metal beat predicting none, though for electrons only narrowly without the gaps of over 5 eV, but those between two metals on one substrate didn't: they were 0.44 eV off against 0.38, though 70% of those measured at 0.2 eV or more had the right sign. The works were compared with those of 62 pairs, mostly from liquid drops on ceramics or glass and then raised by 28% (the median by which the solid metals' calculated surface energies exceed their liquids' measured surface tensions), and were 0.76 J/m² too high on average, most of all on nitrides, SiC and diamond, and their differences were worse than predicting none (1.04 against 0.54 J/m²). The dipole is unchecked. Where two metals' barriers were calculated to differ by 0.65 eV or more, the measured difference was typically a third of that, so a ranking of metals is the calculation's, and may not hold in real contacts. The 25 electron barriers that were calculated at 0.6 eV or less, with 1.5 eV or more for holes, were 0.5 eV too low on average. About a fifth of the library was added after this comparison: most of its magnets, ordered alloys and semimetals, every crystal of over 24 atoms, and those with Pr, Nd or a noble gas. Eleven electron barriers with those metals, seven of them Cr's, were then 0.77 eV off, or 0.43 without Cr on BN, which was 2.2 eV too low. Three more were stopped unfinished.", "properties": {"electron barrier": {"bar": "missed, with an error in a change of substrate of 0.63 eV, against a bar of 0.40 and 1.31 for predicting no change", "least_change_taken_as_resolved": "0.65 eV"}, "hole barrier": {"bar": "missed, with an error in a change of substrate of 0.80 eV, against a bar of 0.40 and 1.71 for predicting no change", "least_change_taken_as_resolved": "0.8 eV"}}, "failed": {"a barrier's change between two metals on one substrate": "an error of 0.44 eV, against a bar of 0.40 and 0.38 for predicting no change", "work of separation": "an error in a change of 1.04 J/m², against a bar of 0.45 and 0.54 for predicting no change"}}, "known_limit": "Against measurements of liquid metals on crystals with a gap, this method's works of separation did worse than predicting no change. They are those of ideal, clean faces, and can be many times the measured ones, above all on diamond, SiC and nitrides. Where our DFT code holds a lanthanide's 4f shell in the core, it uses pslibrary's PAW files with an added f projector. That projector was set by agreement with VASP, so a repeat in VASP isn't wholly independent. Our DFT code often warns that a k-mesh, which is shifted off Γ, lacks the crystal's symmetry. For 107 bulk crystals with that warning, the HSE06 gaps were within 0.1 eV of VASP's. Its effect on the slabs is untested.", "warnings": ["The 4f electrons of Gd are held in the core, as for a trivalent atom, by pslibrary's PAW files with an added f projector that was set by agreement with VASP.", "Nothing tests how far the two crystals would react in time, or whether this interface could be grown. Other faces, endings or oxygen contents can give very different values."], "caution": "Some of these results are doubtful; see the notes after them.", "substrate": {"formula": "AlSb", "space_group": "F-43m", "lattice_lengths_A": [6.165, 6.165, 6.165], "face": "(100)", "cells_in_the_ending": 2, "outer_planes_before_relaxing": "Al, Sb₂ at 1.5 Å", "on_the_relaxed_bare_face": "each element's outermost atom lies at a depth of 0.0 Å for Sb and 0.4 Å for Al", "hse06_gap_eV": 1.55, "r2scan_rvv10_gap_without_spin_orbit_coupling_eV": 1.45, "spin_orbit_coupling_included": true, "bare_ionisation_energy_eV": 5.19, "bare_electron_affinity_eV": 3.64}, "film": {"formula": "GdSb", "space_group": "Fm-3m", "lattice_lengths_A": [6.228, 6.228, 6.228], "face": "(100)", "cells_in_the_ending": 1, "outer_planes_before_relaxing": "GdSb, GdSb at 3.1 Å", "on_the_relaxed_bare_face": "each element's outermost atom lies at a depth of 0.0 Å for Sb and 0.2 Å for Gd", "note": "The lattice lengths are the unstrained crystal's, and the bare levels the strained film's.", "bare_work_function_eV": 4.11}, "fit": "2 cells of GdSb(100) on 2 of AlSb(100), with [010] along [001], in 38.0 Å² and 48 atoms; the film is strained by −1.0% and −1.0% in the plane and +0.5% along its normal", "values": {"electron_barrier_eV": 1.5, "hole_barrier_eV": 0.06, "work_of_separation_J_per_m2": 1.18, "shortest_distance_across_A": 2.92, "interface_dipole_eV": -1.02}, "standard_errors": {}, "definitions": {"electron_barrier_eV": "The substrate's conduction edge less the Fermi level.", "hole_barrier_eV": "The Fermi level less the substrate's valence edge.", "work_of_separation_J_per_m2": "The energy to part the interface into two relaxed slabs, with the film still strained.", "shortest_distance_across_A": "The shortest distance between an atom of the substrate and one of the film.", "interface_dipole_eV": "How far joining raises the film's levels against the substrate's, from where a common vacuum level puts them."}, "search": ["the learned potential PET-MAD, with D3's dispersion, relaxed 32 placings of 2 pairs of endings, and has a work of separation of 1.18 J/m² for this one", "AlSb(100) is made neutral by a partly filled outer plane, and ends, before relaxing and in 2 cells of its face, in Al, Sb₂ at 1.5 Å", "GdSb ends, before relaxing and in one cell of its face, in GdSb, GdSb at 3.1 Å", "the potential has no spin, and was given Y in place of Gd"], "other_endings": ["in the same DFT with AlSb ending in Sb, Al₂ at 1.5 Å, which ranks 0.68 J/m² behind: electron barrier 1.13 eV, hole barrier 0.42 eV, dipole −1.12 eV and work of separation 0.81 J/m², with a bare ionisation energy of 5.65 eV for AlSb and Sb–Al nearest across (its joined cell's furthest atom, of Al, moved 1.07 Å; less sure, for a field in a slab and states deep in a bare slab's gap)"], "bonding": "shortest distance across 2.92 Å (Sb–Al, the film's atom first); contacts within 1.17 times their covalent radii and 0.7 Å of both atoms' shortest: Sb–Al 5.3 per nm² at 2.92 Å, Gd–Sb 5.3 per nm² at 3.16 Å, Gd–Al 5.3 per nm² at 3.18 Å", "structure": {"cell_A": [[4.359, 4.359, 0.0], [-4.359, 4.359, 0.0], [0.0, 0.0, 48.0]], "symbols": "Al Sb Sb Al Al Sb Sb Al Al Sb Sb Al Al Sb Sb Al Al Sb Sb Al Al Sb Sb Al Al Sb Sb Al Al Sb Sb Al Gd Sb Gd Sb Gd Sb Gd Sb Gd Sb Gd Sb Gd Sb Gd Sb", "substrate_atoms": 32, "positions_from_the_learned_potential_A": [[0.01, 0.04, 7.7], [1.92, 4.37, 6.96], [-1.9, 4.37, 6.97], [-2.16, 6.55, 8.55], [-2.18, 2.19, 8.55], [0.01, 2.14, 10.14], [0.01, 6.58, 10.15], [-0.0, 0.0, 11.68], [-0.0, 4.36, 11.68], [2.18, 4.36, 13.22], [-2.18, 4.36, 13.22], [-2.18, 6.54, 14.76], [-2.18, 2.18, 14.76], [0.0, 2.18, 16.3], [0.0, 6.54, 16.3], [0.0, 0.0, 17.84], [-0.0, 4.36, 17.84], [2.18, 4.36, 19.38], [-2.18, 4.36, 19.38], [-2.18, 6.54, 20.93], [-2.18, 2.18, 20.93], [0.0, 2.18, 22.47], [0.0, 6.54, 22.47], [0.0, 0.0, 24.01], [-0.0, 4.36, 24.01], [2.17, 4.36, 25.54], [-2.17, 4.36, 25.54], [-2.18, 6.53, 27.09], [2.18, 6.53, 27.09], [-0.0, 1.9, 28.61], [-0.0, 6.81, 28.61], [0.01, 4.35, 29.55], [2.19, 4.35, 40.78], [0.01, 6.53, 41.04], [0.01, 6.52, 37.87], [2.19, 4.35, 37.79], [2.13, 4.35, 34.7], [0.01, 6.58, 34.79], [0.01, 6.65, 31.74], [2.07, 4.35, 31.55], [-2.17, 4.35, 40.78], [0.01, 2.17, 41.04], [0.01, 2.17, 37.87], [-2.17, 4.35, 37.79], [-2.11, 4.35, 34.7], [0.01, 2.12, 34.79], [0.01, 2.05, 31.74], [-2.06, 4.35, 31.56]], "relaxed_positions_A": [[0.01, 0.04, 7.7], [1.92, 4.37, 6.96], [-1.9, 4.37, 6.97], [-2.16, 6.55, 8.55], [-2.18, 2.19, 8.55], [0.01, 2.14, 10.14], [0.01, 6.58, 10.15], [0.0, 0.0, 11.68], [0.0, 4.36, 11.68], [2.18, 4.36, 13.22], [-2.18, 4.36, 13.22], [-2.18, 6.54, 14.76], [-2.18, 2.18, 14.76], [0.0, 2.18, 16.3], [0.0, 6.54, 16.3], [0.0, 0.0, 17.84], [0.0, 4.36, 17.84], [2.18, 4.36, 19.38], [-2.18, 4.36, 19.38], [-2.18, 6.54, 20.93], [-2.18, 2.18, 20.93], [0.0, 2.18, 22.47], [0.0, 6.54, 22.47], [0.0, 0.0, 24.01], [0.0, 4.36, 24.01], [2.17, 4.36, 25.54], [-2.17, 4.36, 25.54], [-2.18, 6.54, 27.09], [2.18, 6.54, 27.09], [0.0, 1.9, 28.62], [0.0, 6.81, 28.62], [0.0, 4.36, 29.55], [2.18, 4.36, 40.88], [0.0, 6.53, 41.14], [0.01, 6.53, 37.97], [2.19, 4.35, 37.89], [2.15, 4.35, 34.78], [0.01, 6.57, 34.85], [0.0, 6.62, 31.78], [2.09, 4.35, 31.59], [-2.18, 4.36, 40.88], [0.0, 2.17, 41.14], [0.01, 2.17, 37.97], [-2.17, 4.35, 37.89], [-2.14, 4.35, 34.78], [0.01, 2.13, 34.85], [0.0, 2.09, 31.78], [-2.08, 4.35, 31.59]], "largest_force_eV_per_A": 0.011}, "notes_on_the_results": {"warnings": ["The slab of AlSb carries a field, by which its levels are put 0.15 eV higher at the interface than in its middle. The values are less sure for that.", "Alone, the slab of AlSb has states deep in its gap, as a face that isn't fully reconstructed does. Its bare levels, the dipole and the work may therefore be far from a real surface's, and so may the line-up where the crystals hardly bond.", "GdSb has few states at its Fermi level, which its faces, strain or doping can therefore move, and it's calculated without spin–orbit coupling.", "Alone, the slab of AlSb has rearranged, moving an atom of Al by 1.8 Å. Its bare levels are that slab's, and the work is measured against it."]}, "run_times": ["structure search with the learned potential PET-MAD and D3 (48 atoms): 101 s on 16 vCPUs (Intel Xeon).", "r²SCAN+rVV10 potentials and edges of a bulk crystal in our DFT code (2 atoms): 8 s on 16 vCPUs (AMD EPYC).", "HSE06 band edges of a bulk crystal in our DFT code (2 atoms): 15 s on 16 vCPUs (AMD EPYC).", "r²SCAN+rVV10 relaxation of a slab in our DFT code, 3 runs (16 to 48 atoms): 100 to 596 s each on 16 vCPUs (Intel Xeon).", "r²SCAN+rVV10 single point of a slab in our DFT code, 3 runs (16 to 48 atoms): 72 to 1,475 s each on 16 vCPUs (Intel Xeon).", "r²SCAN+rVV10 relaxation of a slab in our DFT code, 2 runs (32 atoms): 34 to 107 s each on 16 vCPUs (AMD EPYC, Intel Xeon).", "r²SCAN+rVV10 single point of a slab in our DFT code, 2 runs (32 atoms): 147 to 199 s each on 16 vCPUs (Intel Xeon)."]}